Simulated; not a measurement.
{"subject": "Diffusion of Ru's own atoms along the (10-13)[1-210] symmetric tilt boundary of Ru (hcp)", "series": ["Solutes and the host's own atoms diffusing along the (10-13)[1-210] symmetric tilt boundary of Ru (hcp), in which the moving element changes", "Diffusion of the host's own atoms along grain boundaries of Ru (hcp), in which the boundary changes", "Diffusion of the host's own atoms along the (10-13)[1-210] symmetric tilt boundary of metals, in which the host changes"], "method": "Plane-wave PAW r²SCAN in our DFT code, at a cutoff of 450 eV, with no spin–orbit coupling, zero-point energy, tunnelling or entropy. The periodic cell has 132 sites and one defect, 8.1 Å from its images. Its size is fixed, as are the atoms at its second boundary, 13.5 Å away. The perfect crystal's cell has 96 sites, and meshes that are about as dense. A learned potential proposed the defect's forms and the hops between them, some of several atoms at once, within about 4.5 Å of the boundary. An optimiser of ours then relaxed on r²SCAN's forces the forms that might be lowest, and the forms and saddles of the lowest routes, aiming at 0.03 eV/Å, on 6 k-points and with a Gaussian smearing of 0.25 eV. Those runs had no spin. Hops in which atoms pass from site to site in a ring round the cell were left out. Each relaxed hop was traced from end to end, in steps that move no atom by more than about 1 Å, so a short one may have no points but its ends and its top. No frequencies were calculated. Each energy is a single point on 30 k-points, with a search for lower electronic states, extrapolated from a smearing of 0.15 eV. There the program solves a few k-points and interpolates to the rest, and the search's trials take a coarser mesh. The other methods are such single points on r²SCAN's deciding structures, on 30 k-points, scaled to their own volume of Ru: PBEsol (360 eV, lengths × 0.9954) and RPBE (360 eV, lengths × 1.0116). Lengths, charges and moments are r²SCAN's. A route is a chain of hops that carries the defect on without end, at least partly along the named direction, and its migration barrier is its highest point over that defect's lowest form. An activation energy adds the cost of forming that defect, with the host's atoms taken from or given to the perfect crystal.", "known_errors": "In random cases without a gap, a second search, twice as hard and on another potential, changed the easiest direction's value by 0.03 eV on average (2% of the mean value), and by over 0.1 eV in 4 of 32, and the other direction's by 0.02 eV on average (1% of the mean value), and by over 0.1 eV in 3 of 32. In tests, mostly of metals' grain boundaries, a new search in a cell of about twice the area changed the easiest direction's value by 0.15 eV on average (8% of the mean value), and by over 0.1 eV in 7 of 12, and the other direction's by 0.13 eV on average (6% of the mean value), and by over 0.1 eV in 3 of 11. One ordered boundary or interface at 0 K isn't a real one, which is more disordered and has many routes.", "lab_check": "This sort missed its lab check, of activation energies in metals. Differences between guests in one metal were off by 0.41 eV, or 148% of their measured size. Differences between metals' self-diffusion were off by 0.50 eV, or 54% of their measured size. Most guests' measurements are of the triple product, which includes segregation, and were compared with the route's top over the guest in the perfect crystal. The median of three of our higher-energy boundaries stood for a polycrystal. Each was taken in its easiest direction, though a real polycrystal needs the harder ones too.", "clean_boundary": {"method": "r²SCAN", "crystal": "hcp", "disorientation_deg": 62.47, "energy_J_m2": 0.772, "excess_volume_A": 0.11, "work_of_separation_J_m2": 5.85, "roomiest_hole_radius_A": 2.06, "roomiest_hole_radius_in_the_bulk_A": 1.89, "repeat_in_coincidence_cells": 1, "found_by": "A search of 1,768 trials on interatomic potentials, ranked by the learned PET-MAD, varied the grains' slide, the boundary's number of atoms and its repeat, at the crystal's composition. r²SCAN relaxed the lowest candidates, and this is the lowest of those that ended soundly, or the simplest that ties with it."}, "in_the_perfect_crystal": [{"defect": "the Ru vacancy", "searched": {"PET-MAD": {"starts": 5, "forms": 1, "paths": 2}, "r²SCAN": {"forms": 1, "paths": 1}}, "forms": [{"form": "A", "emptiest_Ru_site_before_it_was_emptied": {"neighbours_A": {"Ru": [2.64, 2.64, 2.64, 2.64, 2.64, 2.64, 2.7, 2.7, 2.7, 2.7, 2.7, 2.7]}, "next_atom_beyond_those_A": 3.78, "Voronoi_volume_A3": 13.5}, "nearest_atom_to_that_site_now_A": 2.61, "over_the_lowest_form_eV": {"r²SCAN": 0.0}}], "formation_energy_eV": {"r²SCAN": 2.89, "PBEsol": 3.11, "RPBE": 2.72}, "main_hops": [{"hop": 1, "between_forms": ["A", "A"], "atoms_that_move_A": [["Ru", 2.68]], "Ru_at_the_top": {"neighbours_A": {"Ru": [2.39, 2.44, 2.44, 2.55, 2.8, 2.81, 2.81, 2.81]}, "next_atom_beyond_those_A": 3.48, "Voronoi_volume_A3": 16.7, "Bader_charge_e": 0.09}, "top_over_its_two_ends_eV": {"r²SCAN": [2.38, 2.38]}, "top_over_the_lowest_form_eV": {"r²SCAN": 2.38}}], "lowest_route_in_any_direction": {"hops_in_a_repeat": 1, "repeat_A": 2.7, "highest_hop": 1, "migration_barrier_eV": {"r²SCAN": 2.38, "PBEsol": 2.45, "RPBE": 2.19}}}, {"defect": "the Ru interstitial", "searched": {"PET-MAD": {"starts": 44, "forms": 4, "paths": 375}, "r²SCAN": {"forms": 3, "paths": 1, "further_tops_looked_at": 5}}, "forms": [{"form": "A", "Ru_atom_farthest_off_a_site": {"neighbours_A": {"Ru": [2.11, 2.21, 2.33, 2.38, 2.56, 2.64, 2.7, 2.8]}, "next_atom_beyond_those_A": 3.2, "Voronoi_volume_A3": 12.1, "from_the_nearest_Ru_site_A": 1.08, "Bader_charge_e": -0.03}, "host_atoms_well_off_their_sites": 2, "over_the_lowest_form_eV": {"r²SCAN": 0.0}}, {"form": "C", "Ru_atom_farthest_off_a_site": {"neighbours_A": {"Ru": [2.13, 2.13, 2.13]}, "next_atom_beyond_those_A": 2.67, "Voronoi_volume_A3": 11.5, "from_the_nearest_Ru_site_A": 1.56, "Bader_charge_e": 0.01}, "host_atoms_well_off_their_sites": 1, "over_the_lowest_form_eV": {"r²SCAN": 0.62}}], "formation_energy_eV": {"r²SCAN": 8.69, "PBEsol": 9.16, "RPBE": 8.13}, "main_hops": [{"hop": 1, "between_forms": ["A", "A"], "atoms_that_move_A": [["Ru", 0.69]], "Ru_at_the_top": {"neighbours_A": {"Ru": [2.11, 2.21, 2.33, 2.38, 2.56, 2.64, 2.7, 2.8]}, "next_atom_beyond_those_A": 3.2, "Voronoi_volume_A3": 12.1, "Bader_charge_e": -0.03}, "top": "Its higher end, as no barrier was found between the two.", "top_over_its_two_ends_eV": {"r²SCAN": [0.0, 0.0]}, "top_over_the_lowest_form_eV": {"r²SCAN": 0.0}}], "lowest_route_in_any_direction": {"hops_in_a_repeat": 6, "repeat_A": 12.79, "highest_hop": 1, "migration_barrier_eV": {"r²SCAN": 0.0, "PBEsol": 0.0, "RPBE": 0.0}}}], "at_the_boundary": [{"defect": "the Ru vacancy", "searched": {"PET-MAD": {"starts": 40, "forms": 9, "paths": 31}, "r²SCAN": {"forms": 9, "paths": 5, "further_tops_looked_at": 3}}, "forms": [{"form": "A", "emptiest_Ru_site_before_it_was_emptied": {"height_A": 1.26, "neighbours_A": {"Ru": [2.51, 2.6, 2.6, 2.6, 2.65, 2.65, 2.7, 2.7, 2.7, 2.7, 2.78]}, "next_atom_beyond_those_A": 3.69, "Voronoi_volume_A3": 13.8}, "nearest_atom_to_that_site_now_A": 2.38, "over_the_lowest_form_eV": {"r²SCAN": 0.0}}, {"form": "B", "emptiest_Ru_site_before_it_was_emptied": {"height_A": 0.0, "neighbours_A": {"Ru": [2.63, 2.63, 2.64, 2.64, 2.64, 2.64, 2.7, 2.7, 2.7, 2.7, 2.7, 2.7]}, "next_atom_beyond_those_A": 3.77, "Voronoi_volume_A3": 13.4}, "nearest_atom_to_that_site_now_A": 2.55, "over_the_lowest_form_eV": {"r²SCAN": 0.17}}, {"form": "C", "emptiest_Ru_site_before_it_was_emptied": {"height_A": 3.84, "neighbours_A": {"Ru": [2.6, 2.61, 2.61, 2.64, 2.67, 2.67, 2.67, 2.67, 2.7, 2.7, 2.72, 2.72]}, "next_atom_beyond_those_A": 3.74, "Voronoi_volume_A3": 13.4}, "nearest_atom_to_that_site_now_A": 2.49, "over_the_lowest_form_eV": {"r²SCAN": 0.51}}, {"form": "D", "emptiest_Ru_site_before_it_was_emptied": {"height_A": 2.32, "neighbours_A": {"Ru": [2.6, 2.65, 2.65, 2.67, 2.67, 2.69, 2.7, 2.7, 2.73, 2.73, 2.73, 2.73]}, "next_atom_beyond_those_A": 3.75, "Voronoi_volume_A3": 13.7}, "nearest_atom_to_that_site_now_A": 2.56, "over_the_lowest_form_eV": {"r²SCAN": 0.69}}, {"form": "E", "emptiest_Ru_site_before_it_was_emptied": {"height_A": 4.82, "neighbours_A": {"Ru": [2.62, 2.62, 2.63, 2.64, 2.64, 2.64, 2.7, 2.7, 2.71, 2.71, 2.72, 2.72]}, "next_atom_beyond_those_A": 3.77, "Voronoi_volume_A3": 13.5}, "nearest_atom_to_that_site_now_A": 2.56, "over_the_lowest_form_eV": {"r²SCAN": 0.74}}, {"form": "F", "emptiest_Ru_site_before_it_was_emptied": {"height_A": 2.62, "neighbours_A": {"Ru": [2.6, 2.6, 2.62, 2.62, 2.62, 2.63, 2.7, 2.7, 2.72, 2.72, 2.78, 2.78]}, "next_atom_beyond_those_A": 3.76, "Voronoi_volume_A3": 13.5}, "nearest_atom_to_that_site_now_A": 2.49, "over_the_lowest_form_eV": {"r²SCAN": 0.75}}, {"form": "G", "emptiest_Ru_site_before_it_was_emptied": {"height_A": 0.0, "neighbours_A": {"Ru": [2.7, 2.7, 2.71, 2.71, 2.71, 2.71, 2.73, 2.73, 2.73, 2.73, 2.78, 2.78]}, "next_atom_beyond_those_A": 3.77, "Voronoi_volume_A3": 14.6}, "nearest_atom_to_that_site_now_A": 2.71, "over_the_lowest_form_eV": {"r²SCAN": 0.75}}, {"form": "H", "emptiest_Ru_site_before_it_was_emptied": {"height_A": 1.33, "neighbours_A": {"Ru": [2.6, 2.64, 2.64, 2.65, 2.65, 2.66, 2.7, 2.7, 2.71, 2.71, 2.78, 2.78]}, "next_atom_beyond_those_A": 3.75, "Voronoi_volume_A3": 13.7}, "nearest_atom_to_that_site_now_A": 2.57, "over_the_lowest_form_eV": {"r²SCAN": 0.8}}, {"form": "I", "emptiest_Ru_site_before_it_was_emptied": {"height_A": 3.57, "neighbours_A": {"Ru": [2.62, 2.64, 2.64, 2.65, 2.65, 2.66, 2.7, 2.7, 2.72, 2.72, 2.73, 2.73]}, "next_atom_beyond_those_A": 3.76, "Voronoi_volume_A3": 13.6}, "nearest_atom_to_that_site_now_A": 2.57, "over_the_lowest_form_eV": {"r²SCAN": 0.81}}], "formation_energy_eV": {"r²SCAN": 1.98, "PBEsol": 2.17, "RPBE": 1.87}, "main_hops": [{"hop": 1, "between_forms": ["A", "A"], "atoms_that_move_A": [["Ru", 2.76]], "Ru_at_the_top": {"height_A": 1.0, "neighbours_A": {"Ru": [2.41, 2.45, 2.52, 2.59, 2.69, 2.7, 2.9, 2.92]}, "next_atom_beyond_those_A": 3.2, "Voronoi_volume_A3": 16.4, "Bader_charge_e": 0.04}, "top_over_its_two_ends_eV": {"r²SCAN": [0.94, 0.94]}, "top_over_the_lowest_form_eV": {"r²SCAN": 0.94}}, {"hop": 2, "between_forms": ["A", "G"], "atoms_that_move_A": [["Ru", 2.77]], "Ru_at_the_top": {"height_A": 0.68, "neighbours_A": {"Ru": [2.35, 2.44, 2.44]}, "next_atom_beyond_those_A": 2.98, "Voronoi_volume_A3": 18.6, "Bader_charge_e": 0.11}, "top_over_its_two_ends_eV": {"r²SCAN": [2.09, 1.34]}, "top_over_the_lowest_form_eV": {"r²SCAN": 2.09}}, {"hop": 3, "between_forms": ["A", "B"], "atoms_that_move_A": [["Ru", 2.68]], "Ru_at_the_top": {"height_A": 0.65, "neighbours_A": {"Ru": [2.31, 2.4, 2.53, 2.56, 2.84, 2.87, 2.93]}, "next_atom_beyond_those_A": 3.33, "Voronoi_volume_A3": 17.2, "Bader_charge_e": 0.03}, "top_over_its_two_ends_eV": {"r²SCAN": [2.52, 2.34]}, "top_over_the_lowest_form_eV": {"r²SCAN": 2.52}}, {"hop": 4, "between_forms": ["B", "H"], "atoms_that_move_A": [["Ru", 2.62]], "Ru_at_the_top": {"height_A": 0.65, "neighbours_A": {"Ru": [2.44, 2.46, 2.46, 2.56]}, "next_atom_beyond_those_A": 2.85, "Voronoi_volume_A3": 17.3, "Bader_charge_e": 0.05}, "top_over_its_two_ends_eV": {"r²SCAN": [2.45, 1.82]}, "top_over_the_lowest_form_eV": {"r²SCAN": 2.63}}, {"hop": 5, "between_forms": ["H", "G"], "atoms_that_move_A": [["Ru", 2.7]], "Ru_at_the_top": {"height_A": 0.68, "neighbours_A": {"Ru": [2.42, 2.45, 2.49, 2.63, 2.74, 2.85, 2.9, 2.92]}, "next_atom_beyond_those_A": 3.48, "Voronoi_volume_A3": 17.6, "Bader_charge_e": 0.08}, "top_over_its_two_ends_eV": {"r²SCAN": [1.82, 1.87]}, "top_over_the_lowest_form_eV": {"r²SCAN": 2.63}}], "lowest_route_along_[1-210]": {"hops_in_a_repeat": 1, "repeat_A": {"[1-210]": 2.7, "[30-3-2]": 0.0}, "highest_hop": 1, "migration_barrier_eV": {"r²SCAN": 0.94, "PBEsol": 0.98, "RPBE": 0.88}}, "lowest_route_along_[30-3-2]": {"hops_in_a_repeat": 4, "repeat_A": {"[1-210]": 4.06, "[30-3-2]": 8.22}, "highest_hop": 5, "migration_barrier_eV": {"r²SCAN": 2.63, "PBEsol": 2.76, "RPBE": 2.44}}}, {"defect": "the Ru interstitial", "searched": {"PET-MAD": {"starts": 100, "forms": 10, "paths": 74}, "r²SCAN": {"forms": 6, "paths": 6, "further_tops_looked_at": 1}}, "forms": [{"form": "A", "Ru_atom_farthest_off_a_site": {"height_A": 0.0, "neighbours_A": {"Ru": [2.32, 2.32, 2.32, 2.32, 2.38, 2.38, 2.63, 2.63, 2.7]}, "next_atom_beyond_those_A": 3.71, "Voronoi_volume_A3": 11.1, "from_the_nearest_Ru_site_A": 2.03, "Bader_charge_e": -0.13}, "host_atoms_well_off_their_sites": 1, "over_the_lowest_form_eV": {"r²SCAN": 0.0}}, {"form": "B", "Ru_atom_farthest_off_a_site": {"height_A": 0.0, "neighbours_A": {"Ru": [2.22, 2.26, 2.26, 2.43]}, "next_atom_beyond_those_A": 2.71, "Voronoi_volume_A3": 13.0, "from_the_nearest_Ru_site_A": 1.15, "Bader_charge_e": -0.03}, "host_atoms_well_off_their_sites": 2, "over_the_lowest_form_eV": {"r²SCAN": 0.66}}, {"form": "C", "Ru_atom_farthest_off_a_site": {"height_A": 1.06, "neighbours_A": {"Ru": [2.11, 2.31, 2.32, 2.49, 2.49, 2.55]}, "next_atom_beyond_those_A": 2.93, "Voronoi_volume_A3": 12.8, "from_the_nearest_Ru_site_A": 1.06, "Bader_charge_e": -0.01}, "host_atoms_well_off_their_sites": 2, "over_the_lowest_form_eV": {"r²SCAN": 1.92}}, {"form": "D", "Ru_atom_farthest_off_a_site": {"height_A": 1.13, "neighbours_A": {"Ru": [2.17, 2.24, 2.27, 2.28]}, "next_atom_beyond_those_A": 2.92, "Voronoi_volume_A3": 13.5, "from_the_nearest_Ru_site_A": 1.33, "Bader_charge_e": 0.06}, "host_atoms_well_off_their_sites": 2, "over_the_lowest_form_eV": {"r²SCAN": 2.05}}, {"form": "E", "Ru_atom_farthest_off_a_site": {"height_A": 0.79, "neighbours_A": {"Ru": [2.17, 2.31, 2.32, 2.34, 2.4, 2.75, 2.76, 2.83, 2.88, 2.89]}, "next_atom_beyond_those_A": 3.63, "Voronoi_volume_A3": 12.0, "from_the_nearest_Ru_site_A": 1.09, "Bader_charge_e": -0.04}, "host_atoms_well_off_their_sites": 2, "over_the_lowest_form_eV": {"r²SCAN": 3.04}}, {"form": "F", "Ru_atom_farthest_off_a_site": {"height_A": 0.8, "neighbours_A": {"Ru": [2.2, 2.21, 2.21]}, "next_atom_beyond_those_A": 2.52, "Voronoi_volume_A3": 12.7, "from_the_nearest_Ru_site_A": 1.52, "Bader_charge_e": -0.02}, "host_atoms_well_off_their_sites": 1, "over_the_lowest_form_eV": {"r²SCAN": 3.23}}], "formation_energy_eV": {"r²SCAN": 4.39, "PBEsol": 4.66, "RPBE": 4.11}, "main_hops": [{"hop": 1, "between_forms": ["B", "A"], "atoms_that_move_A": [["Ru", 1.06], ["Ru", 0.88]], "Ru_at_the_top": {"height_A": 0.0, "neighbours_A": {"Ru": [2.2, 2.32, 2.39, 2.39, 2.57, 2.57, 2.71, 2.71]}, "next_atom_beyond_those_A": 3.2, "Voronoi_volume_A3": 12.6, "Bader_charge_e": -0.01}, "top_over_its_two_ends_eV": {"r²SCAN": [0.02, 0.68]}, "top_over_the_lowest_form_eV": {"r²SCAN": 0.68}}, {"hop": 2, "between_forms": ["B", "B"], "atoms_that_move_A": [["Ru", 1.31], ["Ru", 0.8], ["Ru", 0.8]], "Ru_at_the_top": {"height_A": 0.0, "neighbours_A": {"Ru": [2.24, 2.24, 2.26, 2.26]}, "next_atom_beyond_those_A": 2.77, "Voronoi_volume_A3": 13.5, "Bader_charge_e": 0.05}, "top_over_its_two_ends_eV": {"r²SCAN": [0.12, 0.12]}, "top_over_the_lowest_form_eV": {"r²SCAN": 0.78}}, {"hop": 3, "between_forms": ["A", "E"], "atoms_that_move_A": [["Ru", 2.25], ["Ru", 2.09], ["Ru", 1.87], ["Ru", 1.09]], "Ru_at_the_top": {"height_A": 1.4, "neighbours_A": {"Ru": [2.24, 2.38, 2.47, 2.5, 2.53, 2.67, 2.74, 2.84]}, "next_atom_beyond_those_A": 3.02, "Voronoi_volume_A3": 13.2, "Bader_charge_e": 0.01}, "top_over_its_two_ends_eV": {"r²SCAN": [3.1, 0.06]}, "top_over_the_lowest_form_eV": {"r²SCAN": 3.1}}, {"hop": 4, "between_forms": ["A", "E"], "atoms_that_move_A": [["Ru", 2.15], ["Ru", 1.93], ["Ru", 1.07]], "Ru_at_the_top": {"height_A": 0.97, "neighbours_A": {"Ru": [2.18, 2.22, 2.32, 2.38, 2.46, 2.65, 2.67]}, "next_atom_beyond_those_A": 2.84, "Voronoi_volume_A3": 12.1, "Bader_charge_e": -0.04}, "top_over_its_two_ends_eV": {"r²SCAN": [3.29, 0.26]}, "top_over_the_lowest_form_eV": {"r²SCAN": 3.29}}], "lowest_route_along_[1-210]": {"hops_in_a_repeat": 3, "repeat_A": {"[1-210]": 5.41, "[30-3-2]": 0.0}, "highest_hop": 2, "migration_barrier_eV": {"r²SCAN": 0.78, "PBEsol": 0.97, "RPBE": 0.74}}, "lowest_route_along_[30-3-2]": {"hops_in_a_repeat": 2, "repeat_A": {"[1-210]": 6.76, "[30-3-2]": 8.22}, "highest_hop": 4, "migration_barrier_eV": {"r²SCAN": 3.29, "PBEsol": 3.49, "RPBE": 3.07}}}], "result": {"in the perfect crystal": {"carried_in_r²SCAN_by": "the Ru vacancy", "activation_energy_eV": {"r²SCAN": 5.27, "PBEsol": 5.57, "RPBE": 4.91}}, "along [1-210]": {"carried_in_r²SCAN_by": "the Ru vacancy", "activation_energy_eV": {"r²SCAN": 2.92, "PBEsol": 3.15, "RPBE": 2.74}}, "along [30-3-2]": {"carried_in_r²SCAN_by": "the Ru vacancy", "activation_energy_eV": {"r²SCAN": 4.6, "PBEsol": 4.93, "RPBE": 4.31}}, "easiest_direction_less_the_perfect_crystal_eV": {"r²SCAN": -2.35, "PBEsol": -2.41, "RPBE": -2.16}, "agreement": "The methods agree on the sign. In r²SCAN, PBEsol and RPBE the activation energy is lower along the boundary. They span 0.25 eV, or 10% of the largest.", "second_code": "On the same structures and the relaxations' k-points, r²SCAN gives the easiest route a migration barrier of 0.94 eV in our DFT code and 0.94 eV in VASP, 0% apart.", "log10_rates": {"about": "The common logarithm of (kT/h) exp(−E/kT), per second, with that activation energy as E. The prefactor is assumed, and entropies and correlation are left out, so it may be off by a few powers of ten.", "at_100_C": {"easiest direction": {"r²SCAN": -26.5, "PBEsol": -29.7, "RPBE": -24.1, "spread": 5.6}, "perfect crystal": {"r²SCAN": -58.3, "PBEsol": -62.3, "RPBE": -53.4, "spread": 8.9}}, "at_400_C": {"easiest direction": {"r²SCAN": -8.7, "PBEsol": -10.4, "RPBE": -7.4, "spread": 3.0}, "perfect crystal": {"r²SCAN": -26.3, "PBEsol": -28.6, "RPBE": -23.6, "spread": 5.0}}}}, "structures": {"of": "the Ru vacancy, at the boundary, relaxed in r²SCAN", "cell_A": [[8.1123, 0.0, 0.0], [4.0562, 8.2173, 0.0], [0.0, 0.0, 26.9493]], "boundary_at_z_A": 13.47, "symbols": "Ru Ru Ru Ru Ru Ru Ru Ru Ru Ru Ru Ru Ru Ru Ru Ru Ru Ru Ru Ru Ru Ru Ru Ru Ru Ru Ru Ru Ru Ru Ru Ru Ru Ru Ru Ru Ru Ru Ru Ru Ru Ru Ru Ru Ru Ru Ru Ru Ru Ru Ru Ru Ru Ru Ru Ru Ru Ru Ru Ru Ru Ru Ru Ru Ru Ru Ru Ru Ru Ru Ru Ru Ru Ru Ru Ru Ru Ru Ru Ru Ru Ru Ru Ru Ru Ru Ru Ru Ru Ru Ru Ru Ru Ru Ru Ru Ru Ru Ru Ru Ru Ru Ru Ru Ru Ru Ru Ru Ru Ru Ru Ru Ru Ru Ru Ru Ru Ru Ru Ru Ru Ru Ru Ru Ru Ru Ru Ru Ru Ru Ru", "lowest_form_A": [[2.03, 3.55, 0.0], [-0.68, 7.32, 0.0], [2.03, 1.07, 1.26], [0.68, 5.48, 1.33], [0.68, 5.48, 25.62], [2.03, 1.07, 25.69], [4.73, 3.55, 0.0], [2.03, 7.32, 0.0], [4.73, 1.07, 1.26], [3.38, 5.48, 1.33], [3.38, 5.48, 25.62], [4.73, 1.07, 25.69], [7.44, 3.55, 0.0], [4.73, 7.32, 0.0], [7.44, 1.07, 1.26], [6.08, 5.48, 1.33], [6.08, 5.48, 25.62], [7.44, 1.07, 25.69], [0.68, 3.08, 2.33], [-0.68, 7.54, 2.62], [-0.68, 5.1, 3.58], [2.03, 1.35, 3.85], [0.67, 7.11, 4.83], [0.68, 3.34, 5.01], [0.68, 0.89, 6.06], [-0.68, 5.33, 6.24], [2.03, 2.91, 7.26], [0.67, 7.34, 7.46], [0.67, 4.89, 8.49], [0.68, 1.13, 8.67], [-0.68, 6.93, 9.72], [2.01, 3.14, 9.92], [2.05, 0.67, 10.87], [0.67, 5.16, 11.16], [0.67, 2.75, 12.15], [-0.68, 4.66, 13.51], [2.03, 0.91, 13.46], [-0.68, 7.13, 14.6], [0.69, 2.72, 14.79], [0.68, 5.13, 15.78], [2.03, 0.67, 16.06], [2.03, 3.11, 17.04], [-0.68, 6.87, 17.22], [0.68, 1.11, 18.28], [0.67, 4.88, 18.45], [0.67, 7.32, 19.48], [2.03, 2.89, 19.69], [-0.68, 5.32, 20.71], [0.68, 0.89, 20.9], [0.68, 3.33, 21.94], [0.67, 7.1, 22.12], [2.03, 1.34, 23.1], [-0.68, 5.1, 23.37], [-0.68, 7.54, 24.32], [0.67, 3.08, 24.62], [3.38, 3.08, 2.33], [2.03, 7.54, 2.62], [2.03, 5.1, 3.58], [4.73, 1.35, 3.85], [3.38, 7.11, 4.83], [3.38, 3.34, 5.02], [3.38, 0.9, 6.05], [2.03, 5.34, 6.24], [4.73, 2.91, 7.26], [3.38, 7.33, 7.46], [3.38, 4.89, 8.49], [3.38, 1.13, 8.68], [2.02, 6.89, 9.65], [4.75, 3.14, 9.92], [4.72, 0.67, 10.87], [3.38, 5.14, 11.16], [3.38, 2.72, 12.15], [2.06, 7.14, 12.23], [2.02, 4.68, 13.46], [4.73, 0.91, 13.46], [2.03, 7.14, 14.72], [3.38, 2.71, 14.8], [3.38, 5.13, 15.79], [4.73, 0.67, 16.06], [4.73, 3.11, 17.04], [2.03, 6.87, 17.3], [3.38, 1.11, 18.27], [3.38, 4.88, 18.46], [3.38, 7.32, 19.49], [4.73, 2.89, 19.69], [2.03, 5.33, 20.71], [3.38, 0.89, 20.9], [3.38, 3.34, 21.94], [3.38, 7.1, 22.12], [4.73, 1.34, 23.1], [2.03, 5.1, 23.37], [2.03, 7.54, 24.33], [3.38, 3.08, 24.62], [6.08, 3.08, 2.33], [4.73, 7.54, 2.62], [4.73, 5.1, 3.58], [7.44, 1.34, 3.85], [6.08, 7.11, 4.83], [6.08, 3.34, 5.01], [6.08, 0.89, 6.06], [4.73, 5.34, 6.24], [7.44, 2.9, 7.25], [6.1, 7.34, 7.46], [6.09, 4.89, 8.49], [6.08, 1.13, 8.67], [4.74, 6.89, 9.65], [7.44, 3.13, 9.91], [7.44, 0.7, 10.86], [6.09, 5.16, 11.16], [6.09, 2.75, 12.15], [4.71, 7.15, 12.23], [4.74, 4.68, 13.46], [7.44, 0.92, 13.47], [4.72, 7.14, 14.72], [6.07, 2.72, 14.79], [6.08, 5.13, 15.78], [7.44, 0.68, 16.09], [7.44, 3.11, 17.03], [4.73, 6.87, 17.3], [6.08, 1.11, 18.28], [6.09, 4.88, 18.46], [6.09, 7.32, 19.48], [7.44, 2.88, 19.69], [4.73, 5.33, 20.71], [6.08, 0.89, 20.9], [6.08, 3.33, 21.94], [6.08, 7.1, 22.12], [7.44, 1.34, 23.1], [4.73, 5.1, 23.37], [4.73, 7.54, 24.33], [6.08, 3.08, 24.62]], "top_of_the_easiest_route_A": [[2.03, 3.55, 0.0], [-0.68, 7.32, 0.0], [2.03, 1.07, 1.26], [0.68, 5.48, 1.33], [0.68, 5.48, 25.62], [2.03, 1.07, 25.69], [4.73, 3.55, 0.0], [2.03, 7.32, 0.0], [4.73, 1.07, 1.26], [3.38, 5.48, 1.33], [3.38, 5.48, 25.62], [4.73, 1.07, 25.69], [7.44, 3.55, 0.0], [4.73, 7.32, 0.0], [7.44, 1.07, 1.26], [6.08, 5.48, 1.33], [6.08, 5.48, 25.62], [7.44, 1.07, 25.69], [0.67, 3.08, 2.33], [-0.68, 7.54, 2.62], [-0.68, 5.1, 3.58], [2.03, 1.34, 3.85], [0.67, 7.1, 4.83], [0.67, 3.34, 5.0], [0.67, 0.88, 6.07], [-0.68, 5.33, 6.24], [2.02, 2.89, 7.25], [0.67, 7.32, 7.48], [0.66, 4.87, 8.46], [0.67, 1.11, 8.7], [-0.67, 6.92, 9.74], [2.02, 3.12, 9.9], [2.07, 0.67, 10.87], [0.65, 5.02, 11.04], [0.67, 2.71, 12.13], [-0.64, 4.71, 13.46], [2.01, 0.93, 13.46], [-0.69, 7.13, 14.56], [0.68, 2.72, 14.77], [0.68, 5.14, 15.78], [2.04, 0.68, 16.06], [2.03, 3.13, 17.04], [-0.67, 6.89, 17.21], [0.69, 1.12, 18.27], [0.68, 4.89, 18.45], [0.68, 7.33, 19.48], [2.03, 2.9, 19.69], [-0.67, 5.34, 20.7], [0.68, 0.89, 20.9], [0.68, 3.34, 21.94], [0.68, 7.1, 22.11], [2.03, 1.34, 23.1], [-0.68, 5.1, 23.36], [-0.68, 7.54, 24.32], [0.68, 3.08, 24.62], [3.38, 3.08, 2.33], [2.03, 7.54, 2.63], [2.03, 5.1, 3.58], [4.73, 1.34, 3.85], [3.38, 7.1, 4.84], [3.38, 3.33, 5.02], [3.38, 0.88, 6.06], [2.03, 5.33, 6.24], [4.73, 2.91, 7.26], [3.36, 7.33, 7.48], [3.37, 4.9, 8.49], [3.38, 1.12, 8.67], [1.99, 6.9, 9.75], [4.72, 3.19, 9.91], [4.72, 0.71, 10.85], [3.37, 5.18, 11.18], [3.36, 2.76, 12.16], [0.99, 6.93, 12.48], [2.04, 4.66, 13.49], [4.72, 1.01, 13.47], [2.1, 7.13, 14.66], [3.38, 2.73, 14.82], [3.39, 5.14, 15.78], [4.74, 0.68, 16.06], [4.74, 3.12, 17.04], [2.03, 6.89, 17.26], [3.39, 1.13, 18.27], [3.38, 4.89, 18.46], [3.38, 7.33, 19.48], [4.74, 2.9, 19.69], [2.03, 5.34, 20.71], [3.38, 0.9, 20.9], [3.38, 3.34, 21.93], [3.38, 7.1, 22.12], [4.73, 1.34, 23.1], [2.03, 5.1, 23.37], [2.03, 7.54, 24.32], [3.38, 3.08, 24.62], [6.08, 3.08, 2.33], [4.73, 7.54, 2.62], [4.73, 5.1, 3.58], [7.43, 1.34, 3.85], [6.08, 7.1, 4.83], [6.08, 3.33, 5.02], [6.08, 0.88, 6.06], [4.73, 5.34, 6.24], [7.43, 2.89, 7.25], [6.09, 7.32, 7.48], [6.09, 4.89, 8.48], [6.07, 1.12, 8.69], [4.73, 6.89, 9.67], [7.42, 3.08, 9.9], [7.42, 0.62, 10.9], [6.07, 5.14, 11.14], [6.09, 2.74, 12.15], [4.9, 7.16, 12.23], [4.73, 4.7, 13.45], [7.44, 0.92, 13.48], [4.73, 7.15, 14.71], [6.09, 2.73, 14.79], [6.1, 5.15, 15.76], [7.44, 0.69, 16.07], [7.45, 3.14, 17.04], [4.74, 6.89, 17.3], [6.09, 1.12, 18.27], [6.09, 4.89, 18.45], [6.1, 7.33, 19.47], [7.44, 2.9, 19.69], [4.74, 5.34, 20.7], [6.09, 0.89, 20.9], [6.09, 3.34, 21.93], [6.09, 7.1, 22.11], [7.44, 1.34, 23.1], [4.73, 5.1, 23.37], [4.73, 7.54, 24.32], [6.08, 3.08, 24.62]]}, "run_times": ["search for forms and paths on the learned potential PET-MAD, 2 runs (131 to 133 atoms): 521 to 1,853 s each on 16 vCPUs (AMD EPYC).", "r²SCAN relaxations of forms, paths and saddles in our DFT code, 30 runs (95 to 133 atoms): 87 to 9,211 s each on 8 vCPUs (AMD EPYC, AMD EPYC 9755, Intel Xeon).", "search for forms and paths on the learned potential PET-MAD, 14 runs (95 to 133 atoms): 2 to 2,826 s each on 8 vCPUs (AMD EPYC, Intel Xeon).", "r²SCAN single point, with a search for lower electronic states, in our DFT code, 24 runs (131 to 133 atoms): 588 to 3,650 s each on 16 vCPUs (AMD EPYC, AMD EPYC 9755, AMD EPYC 9R45, Intel Xeon, Intel Xeon 6975P-C).", "PBEsol stresses of the perfect crystal, for its lattice, in our DFT code (2 atoms): 13 s on 16 vCPUs (AMD EPYC).", "PBEsol single point, with a search for lower electronic states, in our DFT code, 4 runs (131 atoms): 421 to 681 s each on 16 vCPUs (Intel Xeon, Intel Xeon 6975P-C, Intel Xeon Platinum 8488C).", "RPBE stresses of the perfect crystal, for its lattice, in our DFT code (2 atoms): 13 s on 16 vCPUs (AMD EPYC).", "RPBE single point, with a search for lower electronic states, in our DFT code, 4 runs (131 atoms): 519 to 1,041 s each on 16 vCPUs (AMD EPYC, AMD EPYC 9755, Intel Xeon, Intel Xeon 6975P-C).", "PBEsol single point, with a search for lower electronic states, in our DFT code, 3 runs (133 atoms): 21 to 25 s each on one H100.", "RPBE single point, with a search for lower electronic states, in our DFT code, 3 runs (133 atoms): 22 to 27 s each on one H100.", "r²SCAN single point, with a search for lower electronic states, in our DFT code (132 atoms): 51 s on one H200.", "PBEsol single point, with a search for lower electronic states, in our DFT code (132 atoms): 24 s on one H200.", "RPBE single point, with a search for lower electronic states, in our DFT code (132 atoms): 26 s on one H200.", "r²SCAN single point, with a search for lower electronic states, in our DFT code, 6 runs (95 to 97 atoms): 548 to 732 s each on 8 vCPUs (AMD EPYC).", "PBEsol single point, with a search for lower electronic states, in our DFT code, 4 runs (95 to 97 atoms): 238 to 396 s each on 8 vCPUs (AMD EPYC).", "RPBE single point, with a search for lower electronic states, in our DFT code, 4 runs (95 to 97 atoms): 251 to 418 s each on 8 vCPUs (AMD EPYC)."]}